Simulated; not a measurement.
{"reaction": "Al(CH3)3 + Si(OCH3)(OSiH3)3 → Al(CH3O)(CH3)2 + Si(CH3)(OSiH3)3", "site": "Si(OCH3)(OSiH3)3 stands for a methoxy group. The surface is silica.", "what": "Exchange. It breaks Al–C and Si–O, and makes Al–O and Si–C.", "about": "In area-selective deposition, unwanted growth often starts at a few sites or flaws of the surface that should stay bare. This is one first reaction at such a site, of a precursor, a fragment of one, an inhibitor, a co-reactant or a by-product. The second reactant is a small molecule that stands for one site of a surface, and its other groups only cap the bonds that would go on into the solid. It's free in the gas, so it lacks the solid's stiffness, crowding and neighbouring sites, and a cap that bends round and binds can set a value or a trend. Each molecule is taken as a monomer, though some dimerise, as many of Al's do. The entropies and rates are those of two free molecules, so they don't give a chance of sticking to a surface. The reaction was listed by rule, so the same pair may react faster in another way, and its molecules may never have been made. A complex may be held by a cap, and needn't be the lowest. Formulas show which atoms were joined at the start, and no multiple bonds.", "method": {"program": "PySCF 2.15.1, in Gaussian basis sets with density fitting. Elements beyond Kr have scalar-relativistic core potentials, and lighter ones no relativity.", "search": "The learned potential OrbMol-v2 searched each molecule's shapes, conformers and spins. It sought the path from random guesses with the bonds half made, and by drawing the free molecules together, and followed each saddle down on both sides. Isomers of one complex are taken to interconvert freely.", "structures": "The lowest few forms of each molecule and the lowest path's saddles were relaxed in ωB97X-D3(BJ), in def2-TZVP with def2-SVP on C and H. So were that path's intermediates, and the reactants' complex and the deepest one where the potential binds them by over 34 kJ/mol, in one whole spin. That functional also gave the harmonic vibrations (by finite differences), the dipoles, the Mayer bond orders and the Hirshfeld charges, whose free atoms are spherical, spin-restricted Hartree–Fock ones.", "energies": "Single points on those structures in def2-TZVPD, with no counterpoise correction. ωB97M-V is the main method, and each molecule has the spin that is lowest in it. Open shells are unrestricted, and so is a singlet saddle, pair's complex or molecule with a partly filled d shell, where ωB97X-D3(BJ) finds that lower. Those states were tested for stability only in that functional, from which the others start. The d⁰ molecules of Cr, Ru and Os were tested too, unless a doubt says otherwise, but are taken as open shells only where all four functionals prefer that by 8 kJ/mol or more, since exact exchange favours it. Other singlet molecules are restricted and untested. r²SCAN has no exact exchange, and usually puts barriers too low. Spin–orbit coupling is left out, but for the levels of free O, OH and halogen atoms, which are from separate first-order PBE0 runs in our DFT code.", "CCSD(T)": "On restricted Hartree–Fock orbitals with a frozen core, in def2-TZVPP, plus MP2's change on going to def2-QZVPP. It isn't extrapolated to a complete basis. Transition metals' outer s and p shells, and the d shells of Ga to Br and In to I, are correlated in these valence bases with no counterpoise correction, which overbinds their saddles and complexes (by up to 26 kJ/mol, or 39%, in a few tests in MP2).", "thermal_terms": "Ideal gases at 1 bar, of rigid rotors with unscaled harmonic vibrations, each in one conformer. The entropy of modes under about 100 cm⁻¹ is damped by Grimme's formula. All the methods share these terms.", "rates": "Transition-state theory from the free reactants over each saddle, with Eckart's tunnelling. That is in series with their meeting, as hard spheres 5 Å across, and with the products' parting, by detailed balance with such a meeting (or for a single product, with its falling apart at kT/h). They're forward rates, in the limit of high pressure, with any complex in a steady state. An error of 10 kJ/mol changes one eightfold at 300 °C. The shared entropies' error can be tenfold too, and isn't in the spread."}, "known_errors": ["Against measurements on small molecules, ωB97M-V missed three of our five marks. Its reaction enthalpies are off by 7 kJ/mol on average (8%) in 27 cases with no transition metal, which passed, and by 20 (24%) in 14 with one, which missed. Its 16 rates of abstraction are off threefold on average, which passed. Its 12 other rates are off twentyfold, and their changes between like cases by 106%, which missed. The worst are its only two of transition metals: Ti(NMe2)4 with NH3 is ten million times too slow, for no known reason, and Fe(CO)4 with H2, which changes spin, 20,000 times too fast. Its 20 activation energies are off by 7 kJ/mol (42%), which missed. In that order CCSD(T), which lacks that Ti case, is off by 6%, 16%, elevenfold, eightfold and 21%. Four more cases have no calculated rate. Nearly all the rates are of silanes and germanes, and none is of Mo, W, Ru, Rh or Ir, nor of an exchange between centres, a silylation, an addition to an oxo or a transfer of O.", "In 47 random cases with a rate, most of them small, a separate search from other random starts gave one over ten times higher in 1 (2%), by 300,000 times, and over ten times lower in 2.", "DFT refines only the potential's lowest saddle for a stage, unless that fails. ", "No site's model was checked against a measurement on a surface. So a small difference between two sites may be chance."], "molecules": {"Al(CH3)3": {"spin": "singlet", "reacting_bonds": ["Al–C 1.96 Å, order 1.05"], "dipole_D": 0.01, "symmetry_number": 6}, "Si(OCH3)(OSiH3)3": {"spin": "singlet", "reacting_bonds": ["Si–O 1.62 Å, order 1.24"], "charges_e": ["Si +0.60"], "dipole_D": 1.13, "symmetry_number": 1}, "Al(CH3O)(CH3)2": {"spin": "singlet", "reacting_bonds": ["Al–O 1.70 Å, order 1.14"], "charges_e": ["Al +0.62"], "dipole_D": 1.07, "symmetry_number": 1}, "Si(CH3)(OSiH3)3": {"spin": "singlet", "reacting_bonds": ["Si–C 1.84 Å, order 1.22"], "charges_e": ["Si +0.57"], "dipole_D": 0.15, "symmetry_number": 3}}, "reaction_enthalpy_at_298_K_kJ_mol": {"ωB97M-V": -35.1, "PW6B95-D3(BJ)": -38.3, "PBE0-D3(BJ)": -36.3, "r²SCAN-D4": -35.5, "CCSD(T)": -32.8, "range": "5.5 kJ/mol, 15% of their mean size", "signs": "agree"}, "of_which_zero_point_kJ_mol": 4.6, "reaction_entropy_at_298_K_J_mol_K": -14.8, "ωB97M-V_reaction_free_energy_at_1_bar_kJ_mol": {"100 °C": -30.5, "200 °C": -30.3, "300 °C": -30.2, "400 °C": -30.3}, "paths": [{"whole_spin": "singlet", "tries": 224, "path": "The lowest found. A lower one may exist.", "stages": [{"saddle_between": "the reactants' complex and the products' complex, by descents on the potential, whose saddle is like this one", "imaginary_mode_cm-1": "63i", "enthalpy_over_the_free_reactants_at_298_K_kJ_mol": {"ωB97M-V": 13.1, "PW6B95-D3(BJ)": 7.2, "PBE0-D3(BJ)": 9.2, "r²SCAN-D4": 10.2, "range": "5.9 kJ/mol, 59% of their mean size", "signs": "agree"}, "of_which_zero_point_kJ_mol": 12.8, "entropy_at_298_K_J_mol_K": -241.8, "parting": ["Al–C 2.18 Å, order 0.43", "Si–O 1.83 Å, order 0.66"], "forming": ["Al–O 1.81 Å, order 0.68", "Si–C 2.04 Å, order 0.82"], "other_bonds_between_the_two": ["Al–Si 2.82 Å, order 0.12"], "charge_on_the_first_reactants_atoms_e": 0.15, "structure_Å": "Al 0.00 0.00 0.00; C 0.08 -2.11 0.53; H 0.07 -2.99 1.19; H 0.87 -1.52 1.05; H 0.47 -2.45 -0.44; C -0.19 -0.02 -1.94; H 0.75 -0.30 -2.44; H -0.47 0.97 -2.33; H -0.96 -0.74 -2.27; C 1.28 1.12 0.95; H 1.08 2.19 0.77; H 1.24 0.97 2.05; H 2.31 0.94 0.63; C -2.53 0.91 1.07; H -3.12 1.09 0.16; H -1.98 1.82 1.35; H -3.21 0.63 1.88; O -1.59 -0.14 0.85; Si -1.95 -1.92 0.67; O -2.04 -3.25 -0.37; Si -1.44 -4.74 -0.63; H -0.32 -4.68 -1.61; H -0.92 -5.33 0.63; H -2.51 -5.60 -1.18; O -2.08 -2.42 2.24; Si -3.42 -2.55 3.18; H -3.99 -1.21 3.47; H -3.00 -3.18 4.46; H -4.46 -3.39 2.53; O -3.52 -1.46 0.27; Si -4.59 -2.25 -0.68; H -5.86 -1.47 -0.61; H -4.87 -3.63 -0.23; H -4.15 -2.28 -2.10"}], "lowest_complexes_found": [{"what": "the products' complex", "enthalpy_over_the_free_reactants_at_298_K_kJ_mol": {"ωB97M-V": -120.7, "PW6B95-D3(BJ)": -123.5, "PBE0-D3(BJ)": -115.6, "r²SCAN-D4": -116.1, "range": "7.9 kJ/mol, 7% of their mean size", "signs": "agree"}, "entropy_at_298_K_J_mol_K": -238.4, "parting": ["Al–C 4.71 Å, order 0.00", "Si–O 2.91 Å, order 0.00"], "forming": ["Al–O 1.77 Å, order 0.80", "Si–C 1.84 Å, order 1.22"], "other_bonds_between_the_two": ["Al–O 1.95 Å, order 0.47"], "charge_on_the_first_reactants_atoms_e": 0.01}, {"what": "the reactants' complex", "enthalpy_over_the_free_reactants_at_298_K_kJ_mol": {"ωB97M-V": -79.4, "PW6B95-D3(BJ)": -82.2, "PBE0-D3(BJ)": -75.1, "r²SCAN-D4": -76.4, "range": "7.1 kJ/mol, 9% of their mean size", "signs": "agree"}, "entropy_at_298_K_J_mol_K": -211.9, "parting": ["Al–C 1.98 Å, order 1.01", "Si–O 1.67 Å, order 0.99"], "forming": ["Al–O 2.01 Å, order 0.38", "Si–C 3.45 Å, order 0.04"], "charge_on_the_first_reactants_atoms_e": -0.25}]}], "rates": {"°C": [100, 200, 300, 400], "log10_rate_constant_cm3_per_molecule_and_s": {"ωB97M-V": [-20.7, -19.9, -19.3, -18.9], "PW6B95-D3(BJ)": [-19.9, -19.2, -18.8, -18.4], "PBE0-D3(BJ)": [-20.1, -19.5, -19.0, -18.6], "r²SCAN-D4": [-20.3, -19.6, -19.0, -18.6], "range": [0.8, 0.7, 0.5, 0.5]}, "ωB97M-V_log10_chance_per_collision": [-11.2, -10.4, -9.9, -9.5], "ωB97M-V_limited_at_300_°C_by": "a saddle", "ωB97M-V_tunnelling_factor_at_the_highest_saddle": [1.0, 1.0, 1.0, 1.0]}, "run_times": ["search over shapes, conformers and spins, with the learned potential OrbMol-v2, 4 runs (13 to 21 atoms): 26 to 109 s each on 4 vCPUs (AMD EPYC).", "ωB97X-D3(BJ) relaxations and vibrations, and single points in four functionals, in PySCF (13 atoms): 320 s on 4 vCPUs (AMD EPYC).", "ωB97X-D3(BJ) relaxations and vibrations, and single points in four functionals, in PySCF, 2 runs (20 to 21 atoms): 697 to 1,387 s each on 16 vCPUs (AMD EPYC).", "ωB97X-D3(BJ) relaxations and vibrations, and single points in four functionals, in PySCF (14 atoms): 233 s on 8 vCPUs (AMD EPYC).", "search for a reaction's path, with the learned potential OrbMol-v2, 2 runs (34 atoms): 2,673 to 3,130 s each on 16 vCPUs (AMD EPYC).", "ωB97X-D3(BJ) saddle search and vibrations, and single points in four functionals, in PySCF (34 atoms): 3,721 s on 32 vCPUs (AMD EPYC).", "ωB97X-D3(BJ) relaxation of a complex, its vibrations, and single points in four functionals, in PySCF, 2 runs (34 atoms): 3,883 to 3,887 s each on 32 vCPUs (AMD EPYC).", "CCSD(T) in a triple-zeta basis, and MP2 in that and a quadruple-zeta one, in PySCF, 2 runs (13 to 14 atoms): 398 to 922 s each on 8 vCPUs (AMD EPYC).", "CCSD(T) in a triple-zeta basis, and MP2 in that and a quadruple-zeta one, in PySCF, 2 runs (20 to 21 atoms): 4,379 to 6,911 s each on 32 vCPUs (AMD EPYC)."]}